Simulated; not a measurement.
{"material": "amorphous Si₇₇Al₂₃ oxide", "family": "silicate, aluminate and oxynitride glasses", "design": {"Al": 23, "Mg": 0, "Sr": 0, "La": 0, "Y": 0, "Sc": 0, "Ta": 0, "Ti": 0, "nitrogen": 0}, "nominal_atomic_percent": {"Si": 26.69, "Al": 7.97, "O": 65.34}, "method": "One small cell of this glass, which a learned potential quenched from the melt. r²SCAN in the DFT code relaxed the atoms without spin, in a cell whose volume the potential had set, and HSE06 was run on the result. A gap lies between a cell's highest filled and lowest empty levels at Γ, so tail and defect states count. The formation energy is from the elements' crystals and O₂ and N₂ molecules, with no correction. The quench is many orders of magnitude faster than any real melt's, and the glass has no hydrogen or pores, so a deposited film may be denser or lighter. This composition may crystallise or unmix when it is really melted.", "check_against_measurements": "None of these values has been checked against measurements.", "atoms_in_the_cell": {"Al": 6, "O": 51, "Si": 21}, "shows_crystalline_order": false, "formation_energy_ev_per_atom": -2.933, "r2scan_gap_ev": 4.854, "hse06_gap_ev": 5.957, "relaxation": {"converged": true, "steps": 6, "energy_change_ev": -0.093, "largest_force_left_ev_per_angstrom": 0.04}, "structure_from_the_learned_potential": {"cubic_cell_side_angstrom": 10.43, "positions_angstrom": {"Al": [[5.34, 5.107, 1.837], [8.27, 1.29, 2.854], [0.459, 1.788, 6.062], [6.904, 2.214, 4.981], [8.701, 0.26, 5.814], [3.493, 5.255, 6.666]], "O": [[1.612, 7.901, 8.906], [7.686, 6.252, 6.113], [5.261, 4.722, 0.097], [4.012, 4.389, 2.785], [8.168, 0.902, 9.412], [10.393, 6.09, 5.125], [9.7, 9.352, 8.673], [0.362, 9.361, 0.74], [5.478, 9.477, 2.116], [4.169, 8.004, 8.524], [6.989, 0.991, 6.325], [8.684, 10.223, 2.19], [8.707, 2.617, 1.902], [5.374, 6.852, 1.919], [4.074, 1.156, 2.206], [7.472, 3.409, 10.005], [9.966, 7.347, 7.242], [2.038, 1.736, 6.702], [2.066, 6.213, 6.739], [9.899, 6.807, 9.762], [9.602, 1.118, 7.202], [0.128, 0.255, 5.134], [6.44, 1.32, 3.358], [3.536, 8.136, 0.61], [6.307, 1.234, 0.783], [4.594, 1.71, 6.413], [6.57, 4.84, 8.055], [6.675, 3.792, 5.605], [5.489, 9.948, 7.843], [1.343, 8.394, 5.516], [7.094, 7.939, 7.949], [5.999, 8.584, 10.219], [1.46, 4.72, 3.6], [1.641, 1.083, 1.446], [8.394, 8.973, 5.87], [5.887, 1.894, 8.69], [2.272, 10.157, 3.678], [8.824, 7.725, 1.46], [9.279, 5.105, 1.235], [3.457, 3.849, 7.73], [8.532, 1.562, 4.577], [2.344, 2.337, 3.629], [0.384, 1.093, 9.589], [6.885, 4.5, 2.398], [3.283, 3.865, 5.343], [7.449, 6.097, 10.147], [0.2, 3.414, 5.574], [2.56, 10.082, 9.759], [5.04, 5.866, 6.238], [9.156, 4.427, 3.697], [0.077, 8.724, 3.28]], "Si": [[3.297, 2.697, 6.635], [6.98, 1.889, 9.894], [2.582, 1.03, 2.746], [2.984, 8.502, 9.549], [0.963, 9.49, 4.387], [8.441, 4.161, 2.274], [9.679, 9.018, 1.914], [2.839, 3.885, 3.721], [5.576, 0.655, 2.095], [6.476, 5.159, 6.462], [8.824, 6.433, 0.477], [0.085, 4.595, 4.506], [5.114, 8.204, 1.14], [6.609, 4.774, 9.667], [1.263, 0.184, 0.179], [0.015, 7.925, 8.782], [5.731, 8.557, 8.621], [9.569, 0.544, 8.746], [8.143, 7.656, 6.726], [5.722, 1.016, 7.366], [0.833, 6.981, 6.107]]}}, "structure_relaxed_by_dft": {"cubic_cell_side_angstrom": 10.43, "positions_angstrom": {"Al": [[5.313, 5.105, 1.835], [8.319, 1.304, 2.842], [0.474, 1.798, 6.045], [6.921, 2.228, 4.959], [8.699, 0.262, 5.812], [3.481, 5.221, 6.657]], "O": [[1.621, 7.869, 8.922], [7.668, 6.245, 6.103], [5.231, 4.754, 0.093], [3.981, 4.392, 2.789], [8.183, 0.913, 9.439], [10.333, 6.099, 5.122], [9.72, 9.356, 8.684], [0.371, 9.348, 0.711], [5.478, 9.492, 2.104], [4.181, 8.03, 8.51], [6.993, 0.996, 6.295], [8.732, 10.239, 2.186], [8.738, 2.624, 1.884], [5.411, 6.859, 1.931], [4.097, 1.196, 2.284], [7.463, 3.433, 10.026], [9.96, 7.341, 7.257], [2.05, 1.708, 6.683], [2.045, 6.178, 6.694], [9.876, 6.818, 9.766], [9.612, 1.103, 7.206], [0.125, 0.254, 5.108], [6.489, 1.333, 3.331], [3.562, 8.134, 0.601], [6.281, 1.256, 0.768], [4.598, 1.696, 6.421], [6.543, 4.853, 8.063], [6.653, 3.788, 5.607], [5.555, 9.964, 7.863], [1.309, 8.382, 5.513], [7.082, 7.906, 7.95], [6.014, 8.575, 10.222], [1.435, 4.74, 3.634], [1.665, 1.042, 1.452], [8.392, 8.97, 5.893], [5.926, 1.929, 8.66], [2.284, 10.159, 3.696], [8.801, 7.746, 1.455], [9.282, 5.141, 1.276], [3.47, 3.828, 7.729], [8.558, 1.577, 4.578], [2.269, 2.346, 3.613], [0.395, 1.104, 9.603], [6.865, 4.465, 2.37], [3.279, 3.835, 5.336], [7.432, 6.095, 10.172], [0.192, 3.425, 5.595], [2.556, 10.068, 9.739], [5.022, 5.852, 6.229], [9.115, 4.389, 3.714], [0.107, 8.717, 3.253]], "Si": [[3.301, 2.681, 6.631], [6.981, 1.91, 9.895], [2.588, 1.031, 2.766], [2.999, 8.494, 9.549], [0.969, 9.483, 4.377], [8.43, 4.16, 2.261], [9.695, 9.012, 1.896], [2.806, 3.887, 3.718], [5.585, 0.669, 2.1], [6.453, 5.152, 6.47], [8.806, 6.444, 0.488], [0.049, 4.597, 4.507], [5.134, 8.196, 1.148], [6.584, 4.784, 9.678], [1.28, 0.175, 0.169], [0.022, 7.918, 8.798], [5.744, 8.563, 8.634], [9.58, 0.551, 8.759], [8.135, 7.641, 6.735], [5.743, 1.026, 7.355], [0.811, 6.959, 6.093]]}}, "run_times": ["a learned potential's quench at 7 K/ps in LAMMPS, 4 melts to a run, 4 runs (401 atoms): 4,565 to 4,674 s each on 4 vCPUs (AMD EPYC).", "a learned potential's quench of 6 small cells in LAMMPS (78 atoms): 256 s on 4 vCPUs (AMD EPYC).", "r²SCAN relaxation, 6 runs (78 atoms): 15 to 32 s each on 16 vCPUs (AMD EPYC, Intel Xeon).", "r²SCAN single point, 6 runs (78 atoms): 5 to 8 s each on 16 vCPUs (AMD EPYC).", "HSE06 single point, 6 runs (78 atoms): 12 to 30 s each on 16 vCPUs (AMD EPYC, Intel Xeon)."]}